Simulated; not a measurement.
{"material": "Pna2₁ BeSiN₂(010) on R-3m RbLaSe₂(0001)", "family": "junctions of semiconductors and insulators", "design": {"substrate": "RbLaSe2", "film": "BeSiN2", "fit": 1}, "method": "One abrupt interface between two stoichiometric slabs in vacuum, at 0 K, with the film strained to the substrate. Indices are on the axes of each space group's standard setting. Each crystal was relaxed beforehand in r²SCAN+rVV10 in VASP. The learned potential PET-MAD ranked its faces and endings, and with D3 chose the arrangement, and but for magnetic metals and some other magnets set the film's thinning and inner displacements and each slab's far face, which DFT holds as they are. r²SCAN+rVV10 in our DFT code (PAW, 480 eV, dipole correction) relaxed up to 6 Å on each side of the interface, and the same atoms of each slab alone, for up to three pairs of endings. The values are those of the pair with the highest work of separation less the cost of its two cuts, which is the potential's less what the bare slabs gain in DFT. Band edges are those of the unstrained bulk crystals in HSE06, plus any spin–orbit shift from r²SCAN in VASP, lined up by the atoms' potentials in each slab's middle, and followed to the interface along any field there.", "check_against_measurements": {"summary": "The valence offsets were compared with published measurements on 103 pairs, whatever face was measured, and the conduction offsets on 40, many of them derived from measured gaps. They were 0.91 and 0.93 eV off (root mean square). Half of the valence offsets were within 0.38 eV, but 19 missed by over 1 eV, and the worst by 3.9 eV. Sorted afterwards, those with a face that is said to be made neutral by a partly filled plane, or with a warning of a field, did no better than predicting no change, and those with a gap of over 6 eV were about 1.2 eV off. The work and the dipole are unchecked. About a fifth of the library was added after this comparison: most of its magnets, ordered alloys and semimetals, every crystal of over 24 atoms, and those with Pr, Nd or a noble gas.", "properties": {"valence offset": {"bar": "missed, with a mean error in a change of 0.92 eV, against a bar of 0.35 and 1.76 for predicting no change", "least_change_taken_as_resolved": "0.95 eV"}, "conduction offset": {"bar": "missed, with a mean error in a change of 0.70 eV, against a bar of 0.35 and 1.42 for predicting no change", "least_change_taken_as_resolved": "0.95 eV"}}}, "known_limit": "Our DFT code often warns that a k-mesh, which is shifted off Γ, lacks the crystal's symmetry. For 107 bulk crystals with that warning, the HSE06 gaps were within 0.1 eV of VASP's. Its effect on the slabs is untested.", "warnings": ["Nothing tests how far the two crystals would react in time, or whether this interface could be grown. Other faces, endings or oxygen contents can give very different values."], "caution": "Some of these results are doubtful; see the notes after them.", "substrate": {"formula": "RbLaSe2", "space_group": "R-3m", "lattice_lengths_A": [4.443, 4.443, 23.658], "face": "(0001)", "cells_in_the_ending": 2, "outer_planes_before_relaxing": "Rb, Se₂ at 2.3 Å", "on_the_relaxed_bare_face": "each element's outermost atom lies at a depth of 0.0 Å for Rb, 2.0 Å for Se and 3.6 Å for La", "hse06_gap_eV": 2.87, "r2scan_rvv10_gap_without_spin_orbit_coupling_eV": 2.58, "spin_orbit_coupling_included": true, "bare_ionisation_energy_eV": 2.55, "bare_electron_affinity_eV": -0.32}, "film": {"formula": "BeSiN2", "space_group": "Pna2_1", "lattice_lengths_A": [4.969, 5.739, 4.672], "face": "(010)", "cells_in_the_ending": 1, "outer_planes_before_relaxing": "BeSiN₂, BeSiN₂ at 1.5 Å, BeSiN₂ at 2.9 Å", "on_the_relaxed_bare_face": "each element's outermost atom lies at a depth of 0.0 Å for N, 0.2 Å for Be and 0.2 Å for Si", "note": "The lattice lengths are the unstrained crystal's, and the bare levels the strained film's.", "hse06_gap_eV": 6.5, "r2scan_rvv10_gap_without_spin_orbit_coupling_eV": 5.76, "spin_orbit_coupling_included": false, "bare_ionisation_energy_eV": 7.65, "bare_electron_affinity_eV": 1.15}, "fit": "3 cells of BeSiN₂(010) on 4 of RbLaSe₂(0001), with [001] along [11-20], in 68.4 Å² and 192 atoms; the film is strained by +3.2% and −4.9% in the plane and +0.4% along its normal", "values": {"valence_offset_eV": -4.51, "conduction_offset_eV": -0.88, "work_of_separation_J_per_m2": 0.19, "shortest_distance_across_A": 3.16, "interface_dipole_eV": 0.59, "alignment": "staggered (type II), with the lower conduction edge in BeSiN₂ and the higher valence edge in RbLaSe₂"}, "standard_errors": {"valence_offset_eV": 0.08, "conduction_offset_eV": 0.08, "interface_dipole_eV": 0.05, "shortest_distance_across_A": 0.03}, "definitions": {"valence_offset_eV": "The film's valence edge less the substrate's.", "conduction_offset_eV": "The film's conduction edge less the substrate's.", "work_of_separation_J_per_m2": "The energy to part the interface into two relaxed slabs, with the film still strained.", "shortest_distance_across_A": "The shortest distance between an atom of the substrate and one of the film.", "interface_dipole_eV": "How far joining raises the film's levels against the substrate's, from where a common vacuum level puts them.", "standard_errors": "Rough allowances for tied endings, a field in a slab, charge in r²SCAN's bands or a semimetal's gap on the k-mesh. They aren't statistical, and leave out the method's own error."}, "search": ["the learned potential PET-MAD, with D3's dispersion, relaxed 32 placings of 2 pairs of endings, and has a work of separation of 0.39 J/m² for this one", "RbLaSe₂(0001) is made neutral by a partly filled outer plane, and ends, before relaxing and in 2 cells of its face, in Rb, Se₂ at 2.3 Å", "BeSiN₂ ends, before relaxing and in one cell of its face, in BeSiN₂, BeSiN₂ at 1.5 Å, BeSiN₂ at 2.9 Å"], "other_endings": ["in the same DFT with BeSiN₂ ending in another arrangement of the same planes, which ranks 0.00 J/m² behind: valence offset −4.36 eV, conduction offset −0.73 eV, dipole +0.69 eV and work of separation 0.19 J/m², with a bare ionisation energy of 7.60 eV for BeSiN₂ and N–Rb nearest across (its joined cell's furthest atom, of Rb, moved 0.43 Å)", "another pair of endings ties with the first, in this ranking or in the potential's alone, so its values could have come first"], "bonding": "shortest distance across 3.16 Å (Be–Rb, the film's atom first); contacts within 1.17 times their covalent radii and 0.7 Å of both atoms' shortest: Be–Rb 2.9 per nm² at 3.16–3.42 Å, N–Rb 5.8 per nm² at 3.17–3.34 Å, Si–Rb 1.5 per nm² at 3.71 Å", "structure": {"cell_A": [[-2.221, 3.848, 0.0], [-13.328, -7.695, 0.0], [0.0, 0.0, 56.0]], "symbols": "Rb Se Se La La Se Se Rb Rb Se Se La La Se Se Rb Rb Se Se La La Se Se Rb Rb Se Se La La Se Se Rb Rb Se Se La La Se Se Rb Rb Se Se La La Se Se Rb N Be Si N N Si Be N N Be Si N N Si Be N N Be Si N N Si Be N N Be Si N N Si Be N N Be Si N N Si Be N N Be Si N N Si Be N N Be Si N N Si Be N N Be Si N N Si Be N N Be Si N N Si Be N N Be Si N N Si Be N N Be Si N N Si Be N N Be Si N N Si Be N N Be Si N N Si Be N N Be Si N N Si Be N N Be Si N N Si Be N N Be Si N N Si Be N N Be Si N N Si Be N N Be Si N N Si Be N", "substrate_atoms": 48, "positions_from_the_learned_potential_A": [[-4.48, -0.02, 7.25], [-6.66, -1.28, 9.29], [-2.23, -1.29, 9.25], [-2.2, 1.29, 10.85], [-4.47, -2.58, 10.89], [-4.44, -0.0, 12.48], [-2.22, 3.85, 12.48], [-4.44, 2.57, 14.81], [-6.66, -1.28, 14.81], [-6.66, 1.28, 17.14], [-2.22, 1.28, 17.14], [-2.22, 3.85, 18.75], [-4.44, -0.0, 18.75], [-4.44, 2.57, 20.37], [-6.66, -1.28, 20.37], [-2.22, 1.28, 22.7], [-6.66, 1.28, 22.7], [-4.46, -0.01, 24.95], [-13.33, -7.69, 24.93], [-6.66, -1.29, 26.66], [-4.43, 2.57, 26.58], [-2.22, 1.28, 28.1], [-6.62, 1.29, 28.22], [-4.33, 0.04, 30.33], [-11.14, -3.87, 7.25], [-13.33, -5.13, 9.29], [-8.9, -5.13, 9.25], [-8.87, -2.55, 10.85], [-11.13, -6.43, 10.89], [-11.11, -3.85, 12.48], [-8.89, -0.0, 12.48], [-11.11, -1.28, 14.81], [-13.33, -5.13, 14.81], [-13.33, -2.57, 17.14], [-8.89, -2.57, 17.14], [-8.89, -0.0, 18.75], [-11.11, -3.85, 18.75], [-11.11, -1.28, 20.37], [-13.33, -5.13, 20.37], [-8.89, -2.57, 22.7], [-13.33, -2.57, 22.7], [-11.13, -3.86, 24.89], [-8.83, 0.03, 24.95], [-13.36, -5.14, 26.59], [-8.86, -5.12, 26.48], [-8.91, -2.58, 28.03], [-11.09, -6.39, 28.09], [-11.08, -3.78, 30.13], [-4.47, -1.4, 48.75], [-5.1, 0.02, 48.52], [-2.88, -1.22, 48.49], [-4.08, 1.34, 48.67], [-6.64, -2.71, 47.34], [-7.47, -1.21, 47.31], [-4.92, -2.32, 47.39], [-6.28, 0.06, 47.28], [-4.05, 1.34, 45.88], [-2.66, -1.03, 45.81], [-5.25, 0.07, 45.86], [-4.42, -1.44, 45.84], [-6.25, 0.07, 44.44], [-4.91, -2.3, 44.41], [-7.49, -1.25, 44.43], [-6.61, -2.7, 44.41], [-4.38, -1.42, 43.0], [-5.27, 0.03, 42.98], [-2.69, -1.02, 43.0], [-4.02, 1.36, 42.97], [-6.64, -2.72, 41.56], [-7.48, -1.22, 41.54], [-4.88, -2.3, 41.55], [-6.28, 0.05, 41.52], [-4.06, 1.33, 40.13], [-2.66, -1.02, 40.1], [-5.26, 0.06, 40.11], [-4.42, -1.44, 40.08], [-6.24, 0.08, 38.68], [-4.91, -2.3, 38.65], [-7.49, -1.25, 38.67], [-6.61, -2.7, 38.65], [-4.39, -1.42, 37.24], [-5.26, 0.04, 37.24], [-2.69, -1.02, 37.25], [-4.03, 1.35, 37.21], [-6.64, -2.72, 35.81], [-7.47, -1.22, 35.8], [-4.88, -2.31, 35.86], [-6.27, 0.06, 35.76], [-4.06, 1.34, 34.36], [-2.69, -1.04, 34.26], [-5.25, 0.07, 34.34], [-4.41, -1.43, 34.3], [-6.29, 0.06, 32.94], [-5.11, -2.53, 33.2], [-7.32, -1.27, 33.14], [-6.69, -2.69, 32.9], [-8.91, -3.97, 48.75], [-9.54, -2.55, 48.52], [-7.32, -3.78, 48.49], [-8.52, -1.22, 48.67], [-11.09, -5.28, 47.34], [-11.91, -3.77, 47.31], [-9.36, -4.89, 47.39], [-10.72, -2.51, 47.28], [-8.49, -1.23, 45.88], [-7.1, -3.59, 45.81], [-9.7, -2.5, 45.86], [-8.86, -4.0, 45.84], [-10.69, -2.49, 44.44], [-9.35, -4.87, 44.41], [-11.93, -3.81, 44.43], [-11.05, -5.27, 44.41], [-8.82, -3.99, 43.0], [-9.71, -2.53, 42.98], [-7.13, -3.58, 43.0], [-8.46, -1.21, 42.97], [-11.09, -5.29, 41.56], [-11.92, -3.78, 41.54], [-9.32, -4.87, 41.55], [-10.72, -2.51, 41.52], [-8.5, -1.23, 40.13], [-7.1, -3.59, 40.1], [-9.7, -2.5, 40.11], [-8.86, -4.01, 40.08], [-10.69, -2.49, 38.68], [-9.35, -4.87, 38.65], [-11.93, -3.81, 38.67], [-11.05, -5.27, 38.65], [-8.83, -3.98, 37.25], [-9.7, -2.52, 37.24], [-7.13, -3.58, 37.25], [-8.47, -1.21, 37.21], [-11.09, -5.29, 35.81], [-11.92, -3.78, 35.82], [-9.33, -4.88, 35.87], [-10.72, -2.51, 35.78], [-8.5, -1.22, 34.36], [-7.14, -3.61, 34.28], [-9.69, -2.49, 34.36], [-8.86, -3.99, 34.33], [-10.75, -2.52, 32.98], [-9.54, -5.08, 33.22], [-11.76, -3.84, 33.22], [-11.12, -5.24, 32.88], [-13.36, -6.53, 48.75], [-13.99, -5.11, 48.52], [-11.76, -6.35, 48.49], [-12.97, -3.79, 48.67], [-2.2, -0.15, 47.34], [-3.03, 1.36, 47.31], [-0.48, 0.24, 47.39], [-1.84, 2.62, 47.28], [-12.93, -3.8, 45.88], [-11.55, -6.16, 45.81], [-14.14, -5.06, 45.86], [-13.31, -6.57, 45.84], [-1.8, 2.64, 44.44], [-0.47, 0.26, 44.41], [-3.04, 1.32, 44.43], [-2.16, -0.14, 44.41], [-13.27, -6.55, 43.0], [-14.15, -5.1, 42.98], [-11.57, -6.15, 43.0], [-12.91, -3.77, 42.97], [-2.2, -0.16, 41.56], [-3.04, 1.35, 41.54], [-0.44, 0.26, 41.55], [-1.84, 2.62, 41.52], [-12.95, -3.8, 40.13], [-11.54, -6.15, 40.1], [-14.14, -5.07, 40.11], [-13.31, -6.57, 40.08], [-1.8, 2.64, 38.68], [-0.47, 0.26, 38.65], [-3.04, 1.32, 38.67], [-2.16, -0.14, 38.65], [-13.27, -6.55, 37.24], [-14.15, -5.09, 37.24], [-11.58, -6.15, 37.25], [-12.91, -3.78, 37.22], [-2.2, -0.16, 35.8], [-3.03, 1.35, 35.81], [-0.45, 0.25, 35.85], [-1.83, 2.62, 35.78], [-12.95, -3.79, 34.39], [-11.59, -6.17, 34.28], [-14.14, -5.05, 34.36], [-13.31, -6.56, 34.3], [-1.85, 2.63, 32.98], [-0.65, 0.07, 33.15], [-2.85, 1.31, 33.19], [-2.25, -0.11, 32.85]], "relaxed_positions_A": [[-4.48, -0.02, 7.25], [-6.66, -1.28, 9.29], [-2.23, -1.29, 9.25], [-2.2, 1.29, 10.85], [-4.47, -2.58, 10.89], [-4.44, 0.0, 12.48], [-2.22, 3.85, 12.48], [-4.44, 2.57, 14.81], [-6.66, -1.28, 14.81], [-6.66, 1.28, 17.14], [-2.22, 1.28, 17.14], [-2.22, 3.85, 18.75], [-4.44, 0.0, 18.75], [-4.44, 2.57, 20.37], [-6.66, -1.28, 20.37], [-2.22, 1.28, 22.7], [-6.66, 1.28, 22.7], [-4.47, -0.0, 25.05], [-13.35, -7.69, 24.98], [-6.68, -1.27, 26.72], [-4.43, 2.59, 26.63], [-2.2, 1.32, 28.21], [-6.65, 1.32, 28.37], [-4.32, 0.09, 30.3], [-11.14, -3.87, 7.25], [-13.33, -5.13, 9.29], [-8.9, -5.13, 9.25], [-8.87, -2.55, 10.85], [-11.13, -6.43, 10.89], [-11.11, -3.85, 12.48], [-8.89, 0.0, 12.48], [-11.11, -1.28, 14.81], [-13.33, -5.13, 14.81], [-13.33, -2.57, 17.14], [-8.89, -2.57, 17.14], [-8.89, 0.0, 18.75], [-11.11, -3.85, 18.75], [-11.11, -1.28, 20.37], [-13.33, -5.13, 20.37], [-8.89, -2.57, 22.7], [-13.33, -2.57, 22.7], [-11.12, -3.84, 24.97], [-8.83, 0.05, 25.04], [-13.36, -5.13, 26.59], [-8.86, -5.1, 26.56], [-8.91, -2.56, 28.19], [-11.12, -6.39, 28.15], [-11.15, -3.82, 30.08], [-4.47, -1.41, 48.77], [-5.1, 0.01, 48.54], [-2.87, -1.23, 48.51], [-4.08, 1.33, 48.69], [-6.64, -2.72, 47.35], [-7.47, -1.22, 47.33], [-4.92, -2.33, 47.41], [-6.28, 0.05, 47.3], [-4.05, 1.32, 45.89], [-2.66, -1.04, 45.83], [-5.25, 0.06, 45.88], [-4.42, -1.45, 45.85], [-6.24, 0.06, 44.46], [-4.91, -2.31, 44.43], [-7.48, -1.26, 44.45], [-6.6, -2.71, 44.42], [-4.38, -1.43, 43.02], [-5.26, 0.02, 43.0], [-2.68, -1.03, 43.01], [-4.02, 1.35, 42.99], [-6.64, -2.73, 41.58], [-7.48, -1.23, 41.55], [-4.88, -2.31, 41.57], [-6.28, 0.04, 41.54], [-4.06, 1.32, 40.14], [-2.66, -1.03, 40.12], [-5.25, 0.05, 40.13], [-4.42, -1.45, 40.1], [-6.24, 0.07, 38.7], [-4.91, -2.31, 38.67], [-7.48, -1.26, 38.69], [-6.6, -2.71, 38.66], [-4.38, -1.43, 37.26], [-5.26, 0.03, 37.24], [-2.69, -1.03, 37.25], [-4.02, 1.34, 37.23], [-6.64, -2.73, 35.83], [-7.47, -1.23, 35.8], [-4.88, -2.33, 35.83], [-6.26, 0.04, 35.78], [-4.06, 1.33, 34.38], [-2.69, -1.05, 34.27], [-5.25, 0.06, 34.34], [-4.41, -1.45, 34.31], [-6.28, 0.05, 32.96], [-5.08, -2.51, 33.12], [-7.33, -1.28, 33.09], [-6.68, -2.7, 32.92], [-8.91, -3.98, 48.77], [-9.54, -2.56, 48.54], [-7.32, -3.79, 48.51], [-8.52, -1.23, 48.69], [-11.08, -5.29, 47.35], [-11.91, -3.78, 47.33], [-9.36, -4.9, 47.41], [-10.72, -2.52, 47.3], [-8.49, -1.24, 45.89], [-7.1, -3.6, 45.83], [-9.69, -2.51, 45.88], [-8.86, -4.01, 45.85], [-10.69, -2.5, 44.46], [-9.35, -4.88, 44.43], [-11.93, -3.82, 44.45], [-11.05, -5.28, 44.42], [-8.82, -4.0, 43.02], [-9.71, -2.54, 43.0], [-7.13, -3.59, 43.01], [-8.46, -1.22, 42.99], [-11.08, -5.3, 41.58], [-11.92, -3.79, 41.55], [-9.32, -4.88, 41.57], [-10.72, -2.52, 41.54], [-8.5, -1.24, 40.14], [-7.1, -3.6, 40.12], [-9.7, -2.51, 40.13], [-8.86, -4.02, 40.1], [-10.68, -2.5, 38.7], [-9.35, -4.88, 38.67], [-11.93, -3.82, 38.69], [-11.05, -5.28, 38.66], [-8.82, -3.99, 37.26], [-9.7, -2.53, 37.24], [-7.12, -3.59, 37.25], [-8.46, -1.22, 37.23], [-11.08, -5.3, 35.83], [-11.91, -3.79, 35.82], [-9.32, -4.89, 35.85], [-10.71, -2.52, 35.8], [-8.5, -1.24, 34.38], [-7.12, -3.61, 34.28], [-9.68, -2.5, 34.36], [-8.86, -4.01, 34.34], [-10.75, -2.52, 33.0], [-9.52, -5.06, 33.18], [-11.78, -3.84, 33.18], [-11.12, -5.25, 32.91], [-13.35, -6.54, 48.77], [-13.98, -5.12, 48.54], [-11.76, -6.36, 48.51], [-12.96, -3.8, 48.69], [-2.2, -0.16, 47.35], [-3.03, 1.35, 47.33], [-0.48, 0.23, 47.41], [-1.83, 2.61, 47.3], [-12.93, -3.81, 45.89], [-11.54, -6.17, 45.83], [-14.14, -5.07, 45.88], [-13.3, -6.58, 45.85], [-1.8, 2.63, 44.46], [-0.46, 0.25, 44.43], [-3.04, 1.31, 44.45], [-2.16, -0.15, 44.42], [-13.27, -6.56, 43.02], [-14.15, -5.11, 43.0], [-11.57, -6.16, 43.01], [-12.9, -3.78, 42.99], [-2.2, -0.17, 41.58], [-3.03, 1.34, 41.55], [-0.43, 0.25, 41.57], [-1.84, 2.61, 41.54], [-12.94, -3.81, 40.14], [-11.54, -6.16, 40.12], [-14.14, -5.08, 40.13], [-13.3, -6.58, 40.1], [-1.8, 2.63, 38.7], [-0.46, 0.25, 38.67], [-3.04, 1.31, 38.69], [-2.16, -0.15, 38.66], [-13.27, -6.56, 37.26], [-14.15, -5.1, 37.24], [-11.57, -6.16, 37.26], [-12.91, -3.79, 37.24], [-2.2, -0.17, 35.83], [-3.03, 1.34, 35.81], [-0.44, 0.24, 35.84], [-1.82, 2.61, 35.79], [-12.95, -3.8, 34.4], [-11.58, -6.18, 34.28], [-14.14, -5.06, 34.35], [-13.31, -6.57, 34.31], [-1.85, 2.62, 32.98], [-0.64, 0.07, 33.12], [-2.87, 1.3, 33.14], [-2.25, -0.13, 32.9]], "largest_force_eV_per_A": 0.066}, "notes_on_the_results": {"warnings": ["RbLaSe₂'s bare levels, and so the dipole, are those of its partly filled plane, and may be far from a real surface's. So may the line-up, where the crystals hardly bond."]}, "run_times": ["structure search with the learned potential PET-MAD and D3 (192 atoms): 766 s on 16 vCPUs (AMD EPYC).", "r²SCAN+rVV10 potentials and edges of a bulk crystal in our DFT code, 2 runs (4 to 16 atoms): 5 to 6 s each on 16 vCPUs (AMD EPYC).", "HSE06 band edges of a bulk crystal in our DFT code, 2 runs (4 to 16 atoms): 7 to 10 s each on 16 vCPUs (AMD EPYC).", "r²SCAN+rVV10 relaxation of a slab in our DFT code, 5 runs (48 to 192 atoms): 109 to 710 s each on 16 vCPUs (Intel Xeon).", "r²SCAN+rVV10 single point of a slab in our DFT code, 5 runs (48 to 192 atoms): 66 to 389 s each on 16 vCPUs (Intel Xeon)."]}